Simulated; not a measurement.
{"formula": "Gd3AgSnS7", "space_group": "P6_3", "property": "magnetic ground state among collinear orders", "method": {"name": "r²SCAN", "program": "dft", "known_error": "On compounds whose moments are Gd's in our tests, it told rightly whether a magnet has a net moment or is an antiferromagnet in 74 of 88, and gave a net moment to 14 of the 68 antiferromagnets. Its competing phases and elements may have used any of our builds. Put on one zero, their energies agreed within 0.13 meV per atom in nine of ten, but about one magnetic run in fifty ended in another state."}, "notes": ["The moments are spins alone, and a site's is that within a sphere whose radius is about 0.4 of its atom's shortest bond.", "A label such as S3 counts that element's sites, in the structure's order.", "The values with spin–orbit coupling rest on a further run, with no atom moved and the spins started along c. All the others leave it out.", "The gap in r²SCAN is typically 20 to 30% too narrow, by our tests."], "caution": "Some of these results are doubtful; see the notes after them.", "values": {"magnetic_order": "ferrimagnetic", "kind_of_order_is_decided_in_this_method": false, "net_moment_μB_per_formula_unit": 7.0, "magnetisation_T": 0.31, "site_moments_μB": {"Gd": [6.97, -6.97], "S3": 0.01}, "with_spin_orbit": {"sizes_of_spin_moments_μB": {"Gd": 6.95}, "net_spin_moment_μB_per_formula_unit": 6.97}, "without_it_on_the_same_k_points": {"sizes_of_spin_moments_μB": {"Gd": 6.97}, "net_spin_moment_μB_per_formula_unit": 7.0}, "list_of_orders": [{"order": "spins opposed in 1/3 of the Gd–Gd pairs at 4.41 Å, none at 4.56 Å, 2/3 at 5.41 Å and 1/3 at 5.83 Å", "energy_meV_per_magnetic_atom": -0.3}, {"order": "spins opposed in half of the Gd–Gd pairs at 4.41 Å, 2/3 at 4.56 Å, 2/3 at 5.41 Å and half at 5.83 Å", "energy_meV_per_magnetic_atom": -0.1}, {"order": "the ground state's order (spins opposed in 1/3 of the Gd–Gd pairs at 4.41 Å, 2/3 at 4.56 Å, 2/3 at 5.41 Å and 2/3 at 5.83 Å)", "energy_meV_per_magnetic_atom": -0.1}, {"order": "spins opposed in 1/3 of the Gd–Gd pairs at 4.41 Å, 2/3 at 4.56 Å, 2/3 at 5.41 Å and all at 5.83 Å", "energy_meV_per_magnetic_atom": -0.1}, {"order": "parallel spins", "energy_meV_per_magnetic_atom": 0}]}, "structure": {"cell": {"a": 9.908, "c": 6.229}, "sites": [["Ag", "2a", 0, 0, 0], ["Gd", "6c", 0.1495, 0.3623, 0.2059], ["Sn", "2b", "1/3", "2/3", 0.7707], ["S", "2b", "1/3", "2/3", 0.3883], ["S", "6c", 0.086, 0.5653, 0.9501], ["S", "6c", 0.1198, 0.2728, 0.6303]], "relaxed_in": "r²SCAN", "starting_structure": "a guess, made by putting other elements into another crystal's structure, and relaxing or resizing it with learned potentials"}, "ground_state": {"method": "r²SCAN", "program": "dft", "energy_above_hull_meV_per_atom": 17}, "notes_on_the_results": {"notes": ["By their coarse meshes of k-points, the list's energies can be several meV off.", "The lowest orders that were compared lie within 1 meV per magnetic atom of each other, so in this method the crystal would order only below about 10 K, if at all, unless other pairs of spins couple more strongly.", "The magnetic order is undecided, since the lowest states are too close to rank with confidence. One of them has opposed spins and no net moment, and the values are for another. Spins are opposed in 1/3 of the Gd–Gd pairs at 4.41 Å and in 2/3 at 4.56 Å. The pairs that S bridges at over 140° are Gd–S–Gd at 5.41 Å (143°) and 5.83 Å (151°), 2/3 opposed.", "This is the lowest state found from 14 collinear starts. The list's distances and energies, per Gd, are from rougher runs with fewer k-points, on the structure relaxed from parallel spins. With the full k-points, and relaxed only where that promised a gain, this state lies 0.1 meV per Gd below parallel spins. Relaxing this order promised next to no gain, so its structure is the one to which the parallel start relaxed. The order that is lowest in the list has no final run to set against this one, so the pattern of the opposed spins is in doubt. In the rougher runs, an opposed order at +0.1 meV per Gd has a gap in r²SCAN that is 0.09 eV wider than parallel spins'. The list leaves out further states, from −0.1 up."]}}